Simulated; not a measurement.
{"formula": "Mn2AsTe", "space_group": "P-6m2", "property": "magnetic ground state among collinear orders", "method": {"name": "r²SCAN", "program": "dft", "known_error": "On metals of V to Ni other than oxides and halides in our tests, it told rightly whether a magnet has a net moment or is an antiferromagnet in 82 of 96, made strong magnets' net moments 14% too large on average, and gave moments to 13 of 22 that have no magnetic order. Its competing phases and elements may have used any of our builds. Put on one zero, their energies agreed within 0.13 meV per atom in nine of ten, but about one magnetic run in fifty ended in another state."}, "notes": ["The moments are spins alone, and a site's is that within a sphere whose radius is about 0.4 of its atom's shortest bond.", "The values with spin–orbit coupling rest on a further run, with no atom moved and the spins started along c. All the others leave it out.", "Plain r²SCAN's moments in the antiferromagnetic metals that we tested were about right where the measured ones are large, but 1 to 2 μB too high where those are about 2 μB or less. Plain r²SCAN also gives moments, small or large, to many metals that have no magnetic order.", "r²SCAN's large moments on Mn made several metals' volumes over 5% too large in our tests."], "caution": "Some of these results are doubtful; see the notes after them.", "structure": {"cell": {"a": 3.934, "c": 6.222}, "sites": [["Mn", "2g", 0, 0, 0.2237], ["As", "1c", "1/3", "2/3", 0], ["Te", "1f", "2/3", "1/3", 0.5]], "relaxed_in": "r²SCAN", "starting_structure": "a guess, made by putting other elements into a known structure and scaling its cell"}, "values": {"magnetic_order": "antiferromagnetic", "kind_of_order_is_decided_in_this_method": true, "net_moment_μB_per_formula_unit": 0.0, "site_moments_μB": {"Mn": [4.04, -4.04]}, "with_spin_orbit": {"sizes_of_spin_moments_μB": {"Mn": 4.04}}, "without_it_on_the_same_k_points": {"sizes_of_spin_moments_μB": {"Mn": 4.04}}, "list_of_orders": [{"order": "spins opposed in all of the Mn–Mn pairs at 2.88 Å, all at 3.49 Å, 1/3 at 5.26 Å and 2/3 at 6.83 Å", "energy_meV_per_magnetic_atom": -7.7}, {"order": "the ground state's order (spins opposed in all of the Mn–Mn pairs at 2.88 Å, all at 3.49 Å, 1/3 at 5.26 Å and 1/3 at 6.83 Å)", "energy_meV_per_magnetic_atom": -6.7}, {"order": "parallel spins", "energy_meV_per_magnetic_atom": 0}, {"order": "spins opposed in all of the Mn–Mn pairs at 2.88 Å, none at 3.49 Å, 2/3 at 5.26 Å and 2/3 at 6.83 Å", "energy_meV_per_magnetic_atom": 0.2}]}, "ground_state": {"method": "r²SCAN", "program": "dft", "energy_above_hull_meV_per_atom": 124}, "notes_on_the_results": {"notes": ["By their coarse meshes of k-points, the list's energies can be several meV off.", "Spins are opposed in all of the Mn–Mn pairs at 2.78 Å and in all at 3.44 Å.", "This is the lowest state found from ten collinear starts. The list's distances and energies, per Mn, are from rougher runs with fewer k-points, on the structure relaxed from parallel spins. With the two compared states relaxed and with the full k-points, this state lies 19.5 meV per Mn below parallel spins. The order that is lowest in the list ends 0.1 meV per Mn above this one. The list leaves out further states, from +7.9 up.", "In its magnetic order, a distortion strains the crystal by up to 0.4% and shifts atoms by up to 0.02 Å, which is averaged out in the structure that is given."]}}